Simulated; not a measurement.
{"material": "amorphous Ge₂₂Si₁₅Se₆₃", "family": "chalcogenide glasses", "design": {"Ge": 22, "As": 0, "Sb": 0, "Si": 15, "Ga": 0, "chalcogens": {"Se": 100}}, "nominal_atomic_percent": {"Ge": 22, "Si": 15, "Se": 63.0}, "method": "One small cell of this glass, which a learned potential quenched from the melt. r²SCAN-D3 in the DFT code relaxed the atoms without spin, in a cell whose volume the potential had set, and HSE06 was run on the result. A gap lies between a cell's highest filled and lowest empty levels at Γ. The gap without tail states leaves about four orbitals per hundred atoms out of each band. The formation energy is from the elements' crystals, with no correction. The quench is many orders of magnitude faster than any real melt's, and the glass has no hydrogen or pores, so a deposited film may be denser or lighter. This composition may crystallise or unmix when it is really melted. In tests r²SCAN-D3 lowered the potential's resting cells by 20 to 75 meV/atom, so the potential's structures are approximate.", "check_against_measurements": "None of these values has been checked against measurements.", "atoms_in_the_cell": {"Ge": 17, "Se": 50, "Si": 12}, "shows_crystalline_order": false, "formation_energy_ev_per_atom": -0.275, "r2scan_gap_ev": 0.966, "r2scan_gap_without_tail_states_ev": 1.747, "hse06_gap_ev": 1.464, "hse06_gap_without_tail_states_ev": 2.275, "relaxation": {"converged": true, "steps": 17, "energy_change_ev": -1.649, "largest_force_left_ev_per_angstrom": 0.047}, "structure_from_the_learned_potential": {"cubic_cell_side_angstrom": 13.496, "positions_angstrom": {"Ge": [[13.067, 4.085, 6.111], [6.067, 1.071, 9.023], [11.276, 0.216, 10.425], [9.059, 13.267, 7.528], [4.981, 12.323, 11.635], [8.957, 12.336, 12.74], [12.536, 10.977, 8.213], [10.996, 2.839, 5.544], [8.267, 6.344, 9.917], [5.251, 9.547, 7.264], [4.344, 3.459, 10.338], [10.842, 0.315, 5.717], [12.956, 6.487, 7.095], [6.741, 4.829, 8.392], [12.766, 3.026, 9.587], [7.056, 8.154, 4.452], [2.753, 4.767, 7.186]], "Se": [[6.644, 12.452, 9.962], [7.593, 7.871, 11.738], [6.499, 7.941, 2.096], [2.776, 12.02, 10.795], [1.08, 2.963, 7.645], [10.313, 1.636, 8.763], [2.83, 5.832, 1.888], [0.719, 4.029, 3.996], [5.027, 12.574, 3.087], [6.127, 4.71, 0.072], [1.42, 12.556, 1.67], [0.864, 10.073, 4.588], [9.906, 4.796, 10.842], [13.297, 6.096, 9.591], [4.157, 3.861, 5.505], [0.875, 9.632, 8.967], [3.742, 1.563, 9.042], [11.362, 9.792, 6.475], [0.578, 8.911, 0.906], [3.749, 11.39, 6.988], [10.531, 3.911, 3.447], [7.026, 1.013, 6.872], [0.051, 0.835, 10.441], [3.011, 3.768, 12.294], [9.268, 9.424, 1.188], [9.253, 7.29, 4.891], [4.182, 5.492, 9.068], [10.935, 11.389, 9.925], [3.269, 2.282, 2.172], [9.427, 5.807, 0.952], [7.516, 10.306, 7.117], [11.484, 7.885, 12.194], [3.727, 7.63, 12.525], [5.712, 10.743, 13.235], [4.92, 0.722, 13.061], [10.323, 0.867, 12.466], [8.055, 13.167, 1.435], [9.214, 4.065, 6.683], [7.488, 10.488, 4.769], [11.188, 12.426, 3.738], [1.829, 6.832, 6.539], [6.785, 3.037, 10.338], [5.159, 7.628, 5.821], [2.321, 0.581, 5.068], [3.602, 9.486, 2.453], [13.046, 12.933, 6.791], [4.562, 8.998, 9.468], [10.761, 10.953, 0.26], [6.932, 4.615, 3.643], [9.953, 7.669, 8.753]], "Si": [[12.508, 11.282, 5.169], [2.667, 7.953, 1.042], [1.511, 10.385, 2.414], [3.987, 5.54, 13.423], [5.911, 12.687, 0.96], [8.948, 5.043, 4.642], [2.57, 2.722, 4.305], [7.263, 5.84, 1.723], [3.013, 0.15, 2.938], [2.983, 10.599, 9.001], [9.384, 7.703, 13.13], [11.19, 6.589, 10.328]]}}, "structure_relaxed_by_dft": {"cubic_cell_side_angstrom": 13.496, "positions_angstrom": {"Ge": [[13.204, 4.27, 6.213], [6.022, 0.883, 8.992], [11.309, 0.663, 10.865], [9.046, 13.072, 7.806], [4.889, 12.277, 11.737], [9.085, 12.253, 12.961], [12.692, 11.367, 8.428], [11.243, 2.87, 5.585], [8.246, 6.135, 9.842], [5.38, 9.521, 7.147], [4.261, 3.383, 10.261], [10.761, 0.423, 5.996], [12.969, 6.709, 6.983], [6.736, 4.586, 8.313], [11.563, 3.476, 8.97], [7.163, 7.982, 4.297], [2.864, 4.86, 7.007]], "Se": [[6.63, 12.411, 10.12], [7.618, 7.692, 11.609], [6.354, 7.686, 2.062], [2.726, 11.815, 10.823], [1.327, 3.197, 7.654], [9.683, 1.49, 9.293], [2.512, 5.774, 1.651], [0.691, 3.942, 4.01], [5.019, 12.592, 3.207], [5.884, 4.611, 0.003], [1.508, 12.585, 1.629], [0.677, 10.173, 4.594], [10.021, 4.674, 10.826], [13.23, 5.989, 9.434], [4.305, 3.947, 5.368], [0.962, 9.745, 8.559], [3.698, 1.437, 9.04], [11.338, 10.226, 6.81], [0.54, 9.092, 0.873], [3.923, 11.414, 6.937], [10.874, 3.806, 3.395], [7.031, 0.846, 6.916], [13.029, 2.202, 10.483], [2.808, 3.88, 12.057], [9.3, 9.261, 1.164], [9.299, 7.016, 4.647], [4.331, 5.417, 8.978], [11.849, 11.814, 10.564], [3.283, 2.297, 2.189], [9.363, 5.628, 0.731], [7.671, 10.137, 6.957], [11.468, 7.869, 12.077], [3.695, 7.736, 12.581], [5.607, 10.72, 13.339], [4.88, 0.666, 13.156], [10.582, 0.786, 13.039], [8.05, 13.015, 1.647], [9.164, 3.765, 6.448], [7.634, 10.301, 4.616], [11.22, 12.716, 3.899], [1.902, 6.934, 6.523], [6.651, 2.923, 10.353], [5.293, 7.548, 5.766], [2.367, 0.637, 5.107], [3.476, 9.316, 2.689], [13.114, 13.231, 6.897], [4.603, 8.934, 9.317], [10.87, 10.882, 0.521], [7.146, 4.174, 3.297], [9.861, 7.422, 8.574]], "Si": [[12.494, 11.525, 5.291], [2.543, 7.997, 1.07], [1.51, 10.458, 2.445], [3.826, 5.57, 13.304], [5.935, 12.644, 1.089], [9.063, 4.756, 4.396], [2.604, 2.782, 4.325], [7.242, 5.647, 1.553], [3.042, 0.165, 2.973], [3.08, 10.603, 8.929], [9.403, 7.633, 13.05], [11.202, 6.594, 10.211]]}}, "run_times": ["a learned potential's quench at 0.5 K/ps in LAMMPS, 4 melts to a run, 4 runs (400 atoms): 4,178 to 6,254 s each on 4 vCPUs (AMD EPYC, Intel Xeon).", "a learned potential's quench of 6 small cells in LAMMPS (81 atoms): 227 s on 4 vCPUs (AMD EPYC).", "r²SCAN-D3 relaxation, 6 runs (79 to 81 atoms): 141 to 461 s each on 16 vCPUs (AMD EPYC, Intel Xeon).", "r²SCAN-D3 single point, 6 runs (79 to 81 atoms): 10 to 40 s each on 16 vCPUs (AMD EPYC).", "HSE06 single point, 6 runs (79 to 81 atoms): 32 to 104 s each on 16 vCPUs (AMD EPYC, Intel Xeon)."]}